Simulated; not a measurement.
{"series": "Thermal ALD from MoH2Cp2 and O3", "what_changes": "the film or its face", "about": "These values are gathered from the members' own records, and the series may have further members that aren't given here. A pair of members is compared in the methods that have both. The methods disagree on it if two put it in opposite orders, each by more than any stated margin, and it's otherwise too close to tell if one is within that margin. Signs are counted likewise. A percentage is null where the mean size is within the margin. Agreement between methods doesn't show that they're right.", "quantities": [{"quantity": "the lowest temperature at which the film grows, limited or not, in K", "methods_and_checks": ["Our own mean-field simulations of thermal ALD on one face of the film, every 25 °C from 50 to 650 °C, with rate constants from plane-wave DFT: rev-vdW-DF2's structures and vibrations, and each functional's single points. Doses are 10 Pa of the precursor for 2 s and 100 Pa of each co-reactant for 10 s. optB88-vdW is close kin to rev-vdW-DF2, and RPBE has no dispersion, which can give a molecule a false barrier to landing. The model has only the film's own surface and buries free carbon only where a quantity says so, so it can miss the decomposition that ends a real window. It assumes that by-products never return, so that an uphill cycle can run, that a dose of Si or B limits itself, and that just one layer of a compound film can react in a cycle, and mixes freely. It also assumes that H and a co-reactant's own species don't crowd the precursor's, though in DFT's layers they do. Many windows rest on that, so a note gives rev-vdW-DF2's value with shared crowding where it differs. Each cycle has its own list of steps, whose choice can change a carbon-bearing precursor's growth hundreds of times, and decide whether there is any. A full layer can jam, since a step's products need their whole size in it, which can give a false lack of growth. Growth can be very sensitive to those sizes: making one residue 7% smaller cut one cycle's a hundredfold, and giving fragments that differ only in H their own sizes, in place of one, moved some onsets by over 200 K, in several functionals alike. Growth counts as the film's where it's near its composition, the precursor doesn't go on depositing with its residues, and no one foreign solid stays favoured, with over one atom a nm² of its foreign elements on the face, through all the doses (in unlimited growth, the precursor's) of the last cycle, or of most of the last ones where they swing. One usually is after some dose, so a real film may be impure. Growth doesn't count as self-limited where a longer dose of the precursor, or of a co-reactant with Al or Zn, was found to raise the deposit steeply, to several layers. All four functionals put every checked deposition from a halide, a carbonyl or RuO4 too far uphill, by about half of its enthalpy's mean size, so a lack of growth, or etching, may be false even where they agree. This model missed our pass mark against published processes (70% of each outcome right, and temperatures within 50 K, better than guessing their median and 75% in order). So did an earlier version, whose cases guided its changes. It ran at its own doses, on flat faces, and is fitted to no case, but wasn't built blind to any. Growth counted, self-limited or not, at any temperature that the paper tried, unless one foreign solid stayed favoured. The figures are rev-vdW-DF2's. Its new cases are too few for a pass. Of 6 processes that grew the metal, it grew it in 3, but all of those are just old cases with one more dose. In 6 that grew an oxide or a nitride, it grew no metal, but nothing else either. For 7 precursors, its temperatures of decomposition were a mean 219 K from the published ones (42% of the absolute temperature; +162 K with its sign), or 120 K (23%; +40 K) if their carbon can become graphite, against 85 K for guessing their median. Many of the published ones are only upper bounds, and one is disputed. On the old cases, which are no test of the changes, it grew the metal in 19 of the 24 that did (RPBE in 4, and rev-vdW-DF2 in 2 if every adsorbate crowds every other), and wrongly in 3 of the 11 that didn't. It was off by 78 K (16%; +58 K) in 18 lowest reported temperatures of growth, against 47 K for guessing, and by 267 K (50%; +255 K) in 8 of decomposition, or 126 K (24%; +37 K) with graphite, against 86 K. Temperatures outside 50 to 650 °C count as those ends, and without graphite 9 of the 15 precursors didn't decompose below 650 °C. Most of the processes that grew the metal burn the ligands of Ru, Rh or Ir, and none confirms the model's growth from a chloride, or of a silicide or an aluminide. The model also missed our pass mark on published processes for Co, Cu, Ni, Pt, W and four nitrides, with no silicide or aluminide among them. They were listed beforehand, but the model was then changed after runs on closely related cycles, and a few weren't calculated. In rev-vdW-DF2 it grew the metal in 13 of 15 that did (7 if every adsorbate crowds every other, and 4 in RPBE), though two of those were only a Cu precursor's own decomposition. The count stayed at 13 until more of nitrogen's steps were added, which made it 14, but that came after these results had been seen, so the gain is no test. It grew the metal in just 2 of 12 more that had been set aside as poorer tests. It grew a conducting nitride in 2 of 10 that did, and only from 450 °C. Of 28 that gave an oxide, another nitride or nothing, it wrongly grew the conductor in 11 (4 with that crowding), and nothing in 14. With O₂ or O₃ as the only co-reactant, all 12 processes of Co, Cu, Ni and W really gave oxides, but it gave the metal in 7. It was off by a mean 122 K (23% of the absolute temperature; +89 K with its sign) in 11 lowest reported temperatures of growth, most of all on the nitrides, against 79 K for guessing their median. In 11 temperatures of decomposition, many only bounds and none on Cu or Ni, it was off by 264 K (51%; +264 K), or 135 K (26%; +84 K) with graphite, against 66 K. Those figures count as 650 °C the 2 that didn't grow below that, and the 7 that didn't decompose (1 with graphite)."], "members": [{"member": "Mo(110)", "note": "With shared crowding, none. The cycles already deposit from 473 K in rev-vdW-DF2 (solid MoO2), 498 K in r²SCAN+rVV10 (solid MoO2), 473 K in optB88-vdW (solid MoO2) and 473 K in RPBE (solid Mo4O11), and only the favouring of that solid keeps this from counting. How much of it would form wasn't calculated. At 400 °C rev-vdW-DF2 favours solid C after MoH2Cp2, by 1.32 eV an atom; and MoO2 after O3, by 1.65 eV an atom. The model keeps such atoms on top, for another dose to remove, so a real film may be less pure, or that solid. With O2 or O3 alone, all 12 checked published processes of Co, Cu, Ni and W gave oxides, which can't grow in these cycles, so the growth of metallic Mo is probably false. As the precursor lands, a ligand already lets go of much of its hold on the metal, so its binding includes that, and its first barriers aren't those of the whole molecule. Whether a search finds such a form is partly chance, and can make similar precursors' binding differ by over 2 eV. The precursor's carbon has no sink in the model's main runs, so any that stays shuts the face, and limits the growth by assumption. A lack of deposition by the precursor alone, or a window's upper end, is therefore no sign that it's stable. In the other limit, if its carbon can also become graphite with no barrier, which may be too easy, the precursor alone first goes on depositing at 75 °C in rev-vdW-DF2. Only bare C atoms and chains become graphite, so any other fragments can jam the face, and delay that by over 100 K. Near or below the simulated amounts of O*, DFT's layers rebuild the face or react, so their saturation is unsure, and a real face may go on reacting.", "rev-vdW-DF2": 648.0, "r²SCAN+rVV10": 698.0, "optB88-vdW": 673.0, "RPBE": 573.0}, {"member": "Mo(111)", "note": "None up to 923 K in RPBE. With shared crowding, none. The cycles already deposit from 548 K in r²SCAN+rVV10 (solid MoO2) and 548 K in optB88-vdW (solid MoO2), and only the favouring of that solid keeps this from counting. How much of it would form wasn't calculated. At 350 °C rev-vdW-DF2 favours solid C after MoH2Cp2, by 0.59 eV an atom; and MoO2 after O3, by 1.56 eV an atom. The model keeps such atoms on top, for another dose to remove, so a real film may be less pure, or that solid. With O2 or O3 alone, all 12 checked published processes of Co, Cu, Ni and W gave oxides, which can't grow in these cycles, so the growth of metallic Mo is probably false. As the precursor lands, a ligand already lets go of much of its hold on the metal, so its binding includes that, and its first barriers aren't those of the whole molecule. Whether a search finds such a form is partly chance, and can make similar precursors' binding differ by over 2 eV. The precursor's carbon has no sink in the model's main runs, so any that stays shuts the face, and limits the growth by assumption. A lack of deposition by the precursor alone, or a window's upper end, is therefore no sign that it's stable. In the other limit, if its carbon can also become graphite with no barrier, which may be too easy, the precursor alone first goes on depositing at 125 °C in rev-vdW-DF2. Only bare C atoms and chains become graphite, so any other fragments can jam the face, and delay that by over 100 K. MoO3 leaves as fast as its vapour pressure in the model allows at 625 to 650 °C in rev-vdW-DF2; 350 to 375 °C in RPBE. That rate is an upper bound, and the pressure can be several powers of ten off, so any etching, onset or end of growth there is unsure. Up to 400 °C the film is etched as MoO3 in only some functionals (350 to 400 °C in RPBE), so that may be their error. At 350 °C that gas's vapour pressure is about 1e-16 Pa in rev-vdW-DF2, 1e-20 Pa in r²SCAN+rVV10, 1e-17 Pa in optB88-vdW and 1e-5 Pa in RPBE. Near or below the simulated amounts of O*, DFT's layers rebuild the face or react, so their saturation is unsure, and a real face may go on reacting.", "rev-vdW-DF2": 573.0, "r²SCAN+rVV10": 623.0, "optB88-vdW": 598.0}, {"member": "Mo(321)", "note": "With shared crowding, none. The cycles already deposit from 373 K in rev-vdW-DF2 (solid MoO2), 423 K in r²SCAN+rVV10 (solid MoO2), 423 K in optB88-vdW (solid MoO2) and 523 K in RPBE (solid Mo4O11), and only the favouring of that solid keeps this from counting. How much of it would form wasn't calculated. At 350 °C rev-vdW-DF2 favours solid C after MoH2Cp2, by 0.66 eV an atom; and MoO2 after O3, by 1.69 eV an atom. The model keeps such atoms on top, for another dose to remove, so a real film may be less pure, or that solid. With O2 or O3 alone, all 12 checked published processes of Co, Cu, Ni and W gave oxides, which can't grow in these cycles, so the growth of metallic Mo is probably false. In the model all sites are alike, and each fragment and top has the best place that was found, so on this face every site can act as the step's edge, and the terraces have no paths of their own. As the precursor lands, a ligand already lets go of much of its hold on the metal, so its binding includes that, and its first barriers aren't those of the whole molecule. Whether a search finds such a form is partly chance, and can make similar precursors' binding differ by over 2 eV. The precursor's carbon has no sink in the model's main runs, so any that stays shuts the face, and limits the growth by assumption. A lack of deposition by the precursor alone, or a window's upper end, is therefore no sign that it's stable. In the other limit, if its carbon can also become graphite with no barrier, which may be too easy, the precursor alone first goes on depositing at 150 °C in rev-vdW-DF2. Only bare C atoms and chains become graphite, so any other fragments can jam the face, and delay that by over 100 K. MoO3 leaves as fast as its vapour pressure in the model allows at 300 to 375 °C in RPBE. That rate is an upper bound, and the pressure can be several powers of ten off, so any etching, onset or end of growth there is unsure. At 100 °C in rev-vdW-DF2 the cycles don't settle, but swing, and their mean is given. Such swings need the model's uniform layer, and may not be real. Up to 400 °C the film is etched as MoO3 in only some functionals (350 to 400 °C in RPBE), so that may be their error. At 350 °C that gas's vapour pressure is about 1e-16 Pa in rev-vdW-DF2, 1e-20 Pa in r²SCAN+rVV10, 1e-17 Pa in optB88-vdW and 1e-5 Pa in RPBE. Near or below the simulated amounts of O*, DFT's layers rebuild the face or react, so their saturation is unsure, and a real face may go on reacting.", "rev-vdW-DF2": 573.0, "r²SCAN+rVV10": 623.0, "optB88-vdW": 573.0, "RPBE": 548.0}], "agreement": {"margin": 25.0, "all methods but RPBE": {"on_each_member's_sign": {"agree": 3, "disagree": 0}, "on_each_pair's_order": {"agree": 2, "disagree": 0, "too_close_to_tell": 1}}, "all methods": {"on_each_member's_sign": {"agree": 3, "disagree": 0}, "on_each_pair's_order": {"agree": 1, "disagree": 0, "too_close_to_tell": 2}}, "r²SCAN+rVV10 against rev-vdW-DF2": {"on_each_member's_sign": {"agree": 3, "disagree": 0}, "on_each_pair's_order": {"agree": 2, "disagree": 0, "too_close_to_tell": 1}, "mean_difference": 50.0, "mean_absolute_difference_as_percent_of_the_mean_size": 8.4, "mean_absolute_difference_in_changes_between_members_as_percent_of_their_mean_size": 0.0}, "optB88-vdW against rev-vdW-DF2": {"on_each_member's_sign": {"agree": 3, "disagree": 0}, "on_each_pair's_order": {"agree": 2, "disagree": 0, "too_close_to_tell": 1}, "mean_difference": 16.7, "mean_absolute_difference_as_percent_of_the_mean_size": 2.8, "mean_absolute_difference_in_changes_between_members_as_percent_of_their_mean_size": 33.3}, "RPBE against rev-vdW-DF2": {"on_each_member's_sign": {"agree": 2, "disagree": 0}, "on_each_pair's_order": {"agree": 0, "disagree": 0, "too_close_to_tell": 1}, "mean_difference": -50.0, "mean_absolute_difference_as_percent_of_the_mean_size": 8.2, "mean_absolute_difference_in_changes_between_members_as_percent_of_their_mean_size": 66.7}}}, {"quantity": "the lowest temperature at which one dose of the precursor by itself leaves a C atom a nm² in broken ligands, in K", "methods_and_checks": ["Our own mean-field simulations of thermal ALD on one face of the film, every 25 °C from 50 to 650 °C, with rate constants from plane-wave DFT: rev-vdW-DF2's structures and vibrations, and each functional's single points. Doses are 10 Pa of the precursor for 2 s and 100 Pa of each co-reactant for 10 s. optB88-vdW is close kin to rev-vdW-DF2, and RPBE has no dispersion, which can give a molecule a false barrier to landing. The model has only the film's own surface and buries free carbon only where a quantity says so, so it can miss the decomposition that ends a real window. It assumes that by-products never return, so that an uphill cycle can run, that a dose of Si or B limits itself, and that just one layer of a compound film can react in a cycle, and mixes freely. It also assumes that H and a co-reactant's own species don't crowd the precursor's, though in DFT's layers they do. Many windows rest on that, so a note gives rev-vdW-DF2's value with shared crowding where it differs. Each cycle has its own list of steps, whose choice can change a carbon-bearing precursor's growth hundreds of times, and decide whether there is any. A full layer can jam, since a step's products need their whole size in it, which can give a false lack of growth. Growth can be very sensitive to those sizes: making one residue 7% smaller cut one cycle's a hundredfold, and giving fragments that differ only in H their own sizes, in place of one, moved some onsets by over 200 K, in several functionals alike. Growth counts as the film's where it's near its composition, the precursor doesn't go on depositing with its residues, and no one foreign solid stays favoured, with over one atom a nm² of its foreign elements on the face, through all the doses (in unlimited growth, the precursor's) of the last cycle, or of most of the last ones where they swing. One usually is after some dose, so a real film may be impure. Growth doesn't count as self-limited where a longer dose of the precursor, or of a co-reactant with Al or Zn, was found to raise the deposit steeply, to several layers. All four functionals put every checked deposition from a halide, a carbonyl or RuO4 too far uphill, by about half of its enthalpy's mean size, so a lack of growth, or etching, may be false even where they agree. This model missed our pass mark against published processes (70% of each outcome right, and temperatures within 50 K, better than guessing their median and 75% in order). So did an earlier version, whose cases guided its changes. It ran at its own doses, on flat faces, and is fitted to no case, but wasn't built blind to any. Growth counted, self-limited or not, at any temperature that the paper tried, unless one foreign solid stayed favoured. The figures are rev-vdW-DF2's. Its new cases are too few for a pass. Of 6 processes that grew the metal, it grew it in 3, but all of those are just old cases with one more dose. In 6 that grew an oxide or a nitride, it grew no metal, but nothing else either. For 7 precursors, its temperatures of decomposition were a mean 219 K from the published ones (42% of the absolute temperature; +162 K with its sign), or 120 K (23%; +40 K) if their carbon can become graphite, against 85 K for guessing their median. Many of the published ones are only upper bounds, and one is disputed. On the old cases, which are no test of the changes, it grew the metal in 19 of the 24 that did (RPBE in 4, and rev-vdW-DF2 in 2 if every adsorbate crowds every other), and wrongly in 3 of the 11 that didn't. It was off by 78 K (16%; +58 K) in 18 lowest reported temperatures of growth, against 47 K for guessing, and by 267 K (50%; +255 K) in 8 of decomposition, or 126 K (24%; +37 K) with graphite, against 86 K. Temperatures outside 50 to 650 °C count as those ends, and without graphite 9 of the 15 precursors didn't decompose below 650 °C. Most of the processes that grew the metal burn the ligands of Ru, Rh or Ir, and none confirms the model's growth from a chloride, or of a silicide or an aluminide. The model also missed our pass mark on published processes for Co, Cu, Ni, Pt, W and four nitrides, with no silicide or aluminide among them. They were listed beforehand, but the model was then changed after runs on closely related cycles, and a few weren't calculated. In rev-vdW-DF2 it grew the metal in 13 of 15 that did (7 if every adsorbate crowds every other, and 4 in RPBE), though two of those were only a Cu precursor's own decomposition. The count stayed at 13 until more of nitrogen's steps were added, which made it 14, but that came after these results had been seen, so the gain is no test. It grew the metal in just 2 of 12 more that had been set aside as poorer tests. It grew a conducting nitride in 2 of 10 that did, and only from 450 °C. Of 28 that gave an oxide, another nitride or nothing, it wrongly grew the conductor in 11 (4 with that crowding), and nothing in 14. With O₂ or O₃ as the only co-reactant, all 12 processes of Co, Cu, Ni and W really gave oxides, but it gave the metal in 7. It was off by a mean 122 K (23% of the absolute temperature; +89 K with its sign) in 11 lowest reported temperatures of growth, most of all on the nitrides, against 79 K for guessing their median. In 11 temperatures of decomposition, many only bounds and none on Cu or Ni, it was off by 264 K (51%; +264 K), or 135 K (26%; +84 K) with graphite, against 66 K. Those figures count as 650 °C the 2 that didn't grow below that, and the 7 that didn't decompose (1 with graphite)."], "members": [{"member": "Mo(110)", "note": "Perhaps lower in rev-vdW-DF2, r²SCAN+rVV10, optB88-vdW and RPBE. As the precursor lands, a ligand already lets go of much of its hold on the metal, so its binding includes that, and its first barriers aren't those of the whole molecule. Whether a search finds such a form is partly chance, and can make similar precursors' binding differ by over 2 eV. The precursor's carbon has no sink in the model's main runs, so any that stays shuts the face, and limits the growth by assumption. A lack of deposition by the precursor alone, or a window's upper end, is therefore no sign that it's stable. In the other limit, if its carbon can also become graphite with no barrier, which may be too easy, the precursor alone first goes on depositing at 75 °C in rev-vdW-DF2. Only bare C atoms and chains become graphite, so any other fragments can jam the face, and delay that by over 100 K.", "rev-vdW-DF2": 323.0, "r²SCAN+rVV10": 323.0, "optB88-vdW": 323.0, "RPBE": 323.0}, {"member": "Mo(111)", "note": "Perhaps lower in rev-vdW-DF2, r²SCAN+rVV10, optB88-vdW and RPBE. With shared crowding, 373 K. As the precursor lands, a ligand already lets go of much of its hold on the metal, so its binding includes that, and its first barriers aren't those of the whole molecule. Whether a search finds such a form is partly chance, and can make similar precursors' binding differ by over 2 eV. The precursor's carbon has no sink in the model's main runs, so any that stays shuts the face, and limits the growth by assumption. A lack of deposition by the precursor alone, or a window's upper end, is therefore no sign that it's stable. In the other limit, if its carbon can also become graphite with no barrier, which may be too easy, the precursor alone first goes on depositing at 125 °C in rev-vdW-DF2. Only bare C atoms and chains become graphite, so any other fragments can jam the face, and delay that by over 100 K.", "rev-vdW-DF2": 323.0, "r²SCAN+rVV10": 323.0, "optB88-vdW": 323.0, "RPBE": 323.0}, {"member": "Mo(321)", "note": "Perhaps lower in rev-vdW-DF2, r²SCAN+rVV10, optB88-vdW and RPBE. In the model all sites are alike, and each fragment and top has the best place that was found, so on this face every site can act as the step's edge, and the terraces have no paths of their own. As the precursor lands, a ligand already lets go of much of its hold on the metal, so its binding includes that, and its first barriers aren't those of the whole molecule. Whether a search finds such a form is partly chance, and can make similar precursors' binding differ by over 2 eV. The precursor's carbon has no sink in the model's main runs, so any that stays shuts the face, and limits the growth by assumption. A lack of deposition by the precursor alone, or a window's upper end, is therefore no sign that it's stable. In the other limit, if its carbon can also become graphite with no barrier, which may be too easy, the precursor alone first goes on depositing at 150 °C in rev-vdW-DF2. Only bare C atoms and chains become graphite, so any other fragments can jam the face, and delay that by over 100 K.", "rev-vdW-DF2": 323.0, "r²SCAN+rVV10": 323.0, "optB88-vdW": 323.0, "RPBE": 323.0}], "agreement": {"margin": 25.0, "all methods but RPBE": {"on_each_member's_sign": {"agree": 3, "disagree": 0}, "on_each_pair's_order": {"agree": 0, "disagree": 0, "too_close_to_tell": 3}}, "all methods": {"on_each_member's_sign": {"agree": 3, "disagree": 0}, "on_each_pair's_order": {"agree": 0, "disagree": 0, "too_close_to_tell": 3}}, "r²SCAN+rVV10 against rev-vdW-DF2": {"on_each_member's_sign": {"agree": 3, "disagree": 0}, "on_each_pair's_order": {"agree": 0, "disagree": 0, "too_close_to_tell": 3}, "mean_difference": 0.0, "mean_absolute_difference_as_percent_of_the_mean_size": 0.0, "mean_absolute_difference_in_changes_between_members_as_percent_of_their_mean_size": null}, "optB88-vdW against rev-vdW-DF2": {"on_each_member's_sign": {"agree": 3, "disagree": 0}, "on_each_pair's_order": {"agree": 0, "disagree": 0, "too_close_to_tell": 3}, "mean_difference": 0.0, "mean_absolute_difference_as_percent_of_the_mean_size": 0.0, "mean_absolute_difference_in_changes_between_members_as_percent_of_their_mean_size": null}, "RPBE against rev-vdW-DF2": {"on_each_member's_sign": {"agree": 3, "disagree": 0}, "on_each_pair's_order": {"agree": 0, "disagree": 0, "too_close_to_tell": 3}, "mean_difference": 0.0, "mean_absolute_difference_as_percent_of_the_mean_size": 0.0, "mean_absolute_difference_in_changes_between_members_as_percent_of_their_mean_size": null}}}, {"quantity": "the lowest temperature at which the precursor by itself goes on depositing if its carbon can also become graphite with no barrier, in K", "methods_and_checks": ["Our own mean-field simulations of thermal ALD on one face of the film, every 25 °C from 50 to 650 °C, with rate constants from plane-wave DFT: rev-vdW-DF2's structures and vibrations, and each functional's single points. Doses are 10 Pa of the precursor for 2 s and 100 Pa of each co-reactant for 10 s. optB88-vdW is close kin to rev-vdW-DF2, and RPBE has no dispersion, which can give a molecule a false barrier to landing. The model has only the film's own surface and buries free carbon only where a quantity says so, so it can miss the decomposition that ends a real window. It assumes that by-products never return, so that an uphill cycle can run, that a dose of Si or B limits itself, and that just one layer of a compound film can react in a cycle, and mixes freely. It also assumes that H and a co-reactant's own species don't crowd the precursor's, though in DFT's layers they do. Many windows rest on that, so a note gives rev-vdW-DF2's value with shared crowding where it differs. Each cycle has its own list of steps, whose choice can change a carbon-bearing precursor's growth hundreds of times, and decide whether there is any. A full layer can jam, since a step's products need their whole size in it, which can give a false lack of growth. Growth can be very sensitive to those sizes: making one residue 7% smaller cut one cycle's a hundredfold, and giving fragments that differ only in H their own sizes, in place of one, moved some onsets by over 200 K, in several functionals alike. Growth counts as the film's where it's near its composition, the precursor doesn't go on depositing with its residues, and no one foreign solid stays favoured, with over one atom a nm² of its foreign elements on the face, through all the doses (in unlimited growth, the precursor's) of the last cycle, or of most of the last ones where they swing. One usually is after some dose, so a real film may be impure. Growth doesn't count as self-limited where a longer dose of the precursor, or of a co-reactant with Al or Zn, was found to raise the deposit steeply, to several layers. All four functionals put every checked deposition from a halide, a carbonyl or RuO4 too far uphill, by about half of its enthalpy's mean size, so a lack of growth, or etching, may be false even where they agree. This model missed our pass mark against published processes (70% of each outcome right, and temperatures within 50 K, better than guessing their median and 75% in order). So did an earlier version, whose cases guided its changes. It ran at its own doses, on flat faces, and is fitted to no case, but wasn't built blind to any. Growth counted, self-limited or not, at any temperature that the paper tried, unless one foreign solid stayed favoured. The figures are rev-vdW-DF2's. Its new cases are too few for a pass. Of 6 processes that grew the metal, it grew it in 3, but all of those are just old cases with one more dose. In 6 that grew an oxide or a nitride, it grew no metal, but nothing else either. For 7 precursors, its temperatures of decomposition were a mean 219 K from the published ones (42% of the absolute temperature; +162 K with its sign), or 120 K (23%; +40 K) if their carbon can become graphite, against 85 K for guessing their median. Many of the published ones are only upper bounds, and one is disputed. On the old cases, which are no test of the changes, it grew the metal in 19 of the 24 that did (RPBE in 4, and rev-vdW-DF2 in 2 if every adsorbate crowds every other), and wrongly in 3 of the 11 that didn't. It was off by 78 K (16%; +58 K) in 18 lowest reported temperatures of growth, against 47 K for guessing, and by 267 K (50%; +255 K) in 8 of decomposition, or 126 K (24%; +37 K) with graphite, against 86 K. Temperatures outside 50 to 650 °C count as those ends, and without graphite 9 of the 15 precursors didn't decompose below 650 °C. Most of the processes that grew the metal burn the ligands of Ru, Rh or Ir, and none confirms the model's growth from a chloride, or of a silicide or an aluminide. The model also missed our pass mark on published processes for Co, Cu, Ni, Pt, W and four nitrides, with no silicide or aluminide among them. They were listed beforehand, but the model was then changed after runs on closely related cycles, and a few weren't calculated. In rev-vdW-DF2 it grew the metal in 13 of 15 that did (7 if every adsorbate crowds every other, and 4 in RPBE), though two of those were only a Cu precursor's own decomposition. The count stayed at 13 until more of nitrogen's steps were added, which made it 14, but that came after these results had been seen, so the gain is no test. It grew the metal in just 2 of 12 more that had been set aside as poorer tests. It grew a conducting nitride in 2 of 10 that did, and only from 450 °C. Of 28 that gave an oxide, another nitride or nothing, it wrongly grew the conductor in 11 (4 with that crowding), and nothing in 14. With O₂ or O₃ as the only co-reactant, all 12 processes of Co, Cu, Ni and W really gave oxides, but it gave the metal in 7. It was off by a mean 122 K (23% of the absolute temperature; +89 K with its sign) in 11 lowest reported temperatures of growth, most of all on the nitrides, against 79 K for guessing their median. In 11 temperatures of decomposition, many only bounds and none on Cu or Ni, it was off by 264 K (51%; +264 K), or 135 K (26%; +84 K) with graphite, against 66 K. Those figures count as 650 °C the 2 that didn't grow below that, and the 7 that didn't decompose (1 with graphite)."], "members": [{"member": "Mo(110)", "note": "With shared crowding, 473 K. As the precursor lands, a ligand already lets go of much of its hold on the metal, so its binding includes that, and its first barriers aren't those of the whole molecule. Whether a search finds such a form is partly chance, and can make similar precursors' binding differ by over 2 eV. The precursor's carbon has no sink in the model's main runs, so any that stays shuts the face, and limits the growth by assumption. A lack of deposition by the precursor alone, or a window's upper end, is therefore no sign that it's stable. In the other limit, if its carbon can also become graphite with no barrier, which may be too easy, the precursor alone first goes on depositing at 75 °C in rev-vdW-DF2. Only bare C atoms and chains become graphite, so any other fragments can jam the face, and delay that by over 100 K.", "rev-vdW-DF2": 348.0, "r²SCAN+rVV10": 373.0, "optB88-vdW": 448.0, "RPBE": 373.0}, {"member": "Mo(111)", "note": "With shared crowding, 473 K. As the precursor lands, a ligand already lets go of much of its hold on the metal, so its binding includes that, and its first barriers aren't those of the whole molecule. Whether a search finds such a form is partly chance, and can make similar precursors' binding differ by over 2 eV. The precursor's carbon has no sink in the model's main runs, so any that stays shuts the face, and limits the growth by assumption. A lack of deposition by the precursor alone, or a window's upper end, is therefore no sign that it's stable. In the other limit, if its carbon can also become graphite with no barrier, which may be too easy, the precursor alone first goes on depositing at 125 °C in rev-vdW-DF2. Only bare C atoms and chains become graphite, so any other fragments can jam the face, and delay that by over 100 K.", "rev-vdW-DF2": 398.0, "r²SCAN+rVV10": 423.0, "optB88-vdW": 423.0, "RPBE": 448.0}, {"member": "Mo(321)", "note": "In the model all sites are alike, and each fragment and top has the best place that was found, so on this face every site can act as the step's edge, and the terraces have no paths of their own. As the precursor lands, a ligand already lets go of much of its hold on the metal, so its binding includes that, and its first barriers aren't those of the whole molecule. Whether a search finds such a form is partly chance, and can make similar precursors' binding differ by over 2 eV. The precursor's carbon has no sink in the model's main runs, so any that stays shuts the face, and limits the growth by assumption. A lack of deposition by the precursor alone, or a window's upper end, is therefore no sign that it's stable. In the other limit, if its carbon can also become graphite with no barrier, which may be too easy, the precursor alone first goes on depositing at 150 °C in rev-vdW-DF2. Only bare C atoms and chains become graphite, so any other fragments can jam the face, and delay that by over 100 K.", "rev-vdW-DF2": 423.0, "r²SCAN+rVV10": 473.0, "optB88-vdW": 448.0, "RPBE": 498.0}], "agreement": {"margin": 25.0, "all methods but RPBE": {"on_each_member's_sign": {"agree": 3, "disagree": 0}, "on_each_pair's_order": {"agree": 0, "disagree": 0, "too_close_to_tell": 3}}, "all methods": {"on_each_member's_sign": {"agree": 3, "disagree": 0}, "on_each_pair's_order": {"agree": 0, "disagree": 0, "too_close_to_tell": 3}}, "r²SCAN+rVV10 against rev-vdW-DF2": {"on_each_member's_sign": {"agree": 3, "disagree": 0}, "on_each_pair's_order": {"agree": 2, "disagree": 0, "too_close_to_tell": 1}, "mean_difference": 33.3, "mean_absolute_difference_as_percent_of_the_mean_size": 8.6, "mean_absolute_difference_in_changes_between_members_as_percent_of_their_mean_size": 33.3}, "optB88-vdW against rev-vdW-DF2": {"on_each_member's_sign": {"agree": 3, "disagree": 0}, "on_each_pair's_order": {"agree": 0, "disagree": 0, "too_close_to_tell": 3}, "mean_difference": 50.0, "mean_absolute_difference_as_percent_of_the_mean_size": 12.8, "mean_absolute_difference_in_changes_between_members_as_percent_of_their_mean_size": 100.0}, "RPBE against rev-vdW-DF2": {"on_each_member's_sign": {"agree": 3, "disagree": 0}, "on_each_pair's_order": {"agree": 2, "disagree": 0, "too_close_to_tell": 1}, "mean_difference": 50.0, "mean_absolute_difference_as_percent_of_the_mean_size": 12.8, "mean_absolute_difference_in_changes_between_members_as_percent_of_their_mean_size": 66.7}}}, {"quantity": "the width of the film's window of self-limited growth up to 400 °C, in K (25 for each temperature in it)", "methods_and_checks": ["Our own mean-field simulations of thermal ALD on one face of the film, every 25 °C from 50 to 650 °C, with rate constants from plane-wave DFT: rev-vdW-DF2's structures and vibrations, and each functional's single points. Doses are 10 Pa of the precursor for 2 s and 100 Pa of each co-reactant for 10 s. optB88-vdW is close kin to rev-vdW-DF2, and RPBE has no dispersion, which can give a molecule a false barrier to landing. The model has only the film's own surface and buries free carbon only where a quantity says so, so it can miss the decomposition that ends a real window. It assumes that by-products never return, so that an uphill cycle can run, that a dose of Si or B limits itself, and that just one layer of a compound film can react in a cycle, and mixes freely. It also assumes that H and a co-reactant's own species don't crowd the precursor's, though in DFT's layers they do. Many windows rest on that, so a note gives rev-vdW-DF2's value with shared crowding where it differs. Each cycle has its own list of steps, whose choice can change a carbon-bearing precursor's growth hundreds of times, and decide whether there is any. A full layer can jam, since a step's products need their whole size in it, which can give a false lack of growth. Growth can be very sensitive to those sizes: making one residue 7% smaller cut one cycle's a hundredfold, and giving fragments that differ only in H their own sizes, in place of one, moved some onsets by over 200 K, in several functionals alike. Growth counts as the film's where it's near its composition, the precursor doesn't go on depositing with its residues, and no one foreign solid stays favoured, with over one atom a nm² of its foreign elements on the face, through all the doses (in unlimited growth, the precursor's) of the last cycle, or of most of the last ones where they swing. One usually is after some dose, so a real film may be impure. Growth doesn't count as self-limited where a longer dose of the precursor, or of a co-reactant with Al or Zn, was found to raise the deposit steeply, to several layers. All four functionals put every checked deposition from a halide, a carbonyl or RuO4 too far uphill, by about half of its enthalpy's mean size, so a lack of growth, or etching, may be false even where they agree. This model missed our pass mark against published processes (70% of each outcome right, and temperatures within 50 K, better than guessing their median and 75% in order). So did an earlier version, whose cases guided its changes. It ran at its own doses, on flat faces, and is fitted to no case, but wasn't built blind to any. Growth counted, self-limited or not, at any temperature that the paper tried, unless one foreign solid stayed favoured. The figures are rev-vdW-DF2's. Its new cases are too few for a pass. Of 6 processes that grew the metal, it grew it in 3, but all of those are just old cases with one more dose. In 6 that grew an oxide or a nitride, it grew no metal, but nothing else either. For 7 precursors, its temperatures of decomposition were a mean 219 K from the published ones (42% of the absolute temperature; +162 K with its sign), or 120 K (23%; +40 K) if their carbon can become graphite, against 85 K for guessing their median. Many of the published ones are only upper bounds, and one is disputed. On the old cases, which are no test of the changes, it grew the metal in 19 of the 24 that did (RPBE in 4, and rev-vdW-DF2 in 2 if every adsorbate crowds every other), and wrongly in 3 of the 11 that didn't. It was off by 78 K (16%; +58 K) in 18 lowest reported temperatures of growth, against 47 K for guessing, and by 267 K (50%; +255 K) in 8 of decomposition, or 126 K (24%; +37 K) with graphite, against 86 K. Temperatures outside 50 to 650 °C count as those ends, and without graphite 9 of the 15 precursors didn't decompose below 650 °C. Most of the processes that grew the metal burn the ligands of Ru, Rh or Ir, and none confirms the model's growth from a chloride, or of a silicide or an aluminide. The model also missed our pass mark on published processes for Co, Cu, Ni, Pt, W and four nitrides, with no silicide or aluminide among them. They were listed beforehand, but the model was then changed after runs on closely related cycles, and a few weren't calculated. In rev-vdW-DF2 it grew the metal in 13 of 15 that did (7 if every adsorbate crowds every other, and 4 in RPBE), though two of those were only a Cu precursor's own decomposition. The count stayed at 13 until more of nitrogen's steps were added, which made it 14, but that came after these results had been seen, so the gain is no test. It grew the metal in just 2 of 12 more that had been set aside as poorer tests. It grew a conducting nitride in 2 of 10 that did, and only from 450 °C. Of 28 that gave an oxide, another nitride or nothing, it wrongly grew the conductor in 11 (4 with that crowding), and nothing in 14. With O₂ or O₃ as the only co-reactant, all 12 processes of Co, Cu, Ni and W really gave oxides, but it gave the metal in 7. It was off by a mean 122 K (23% of the absolute temperature; +89 K with its sign) in 11 lowest reported temperatures of growth, most of all on the nitrides, against 79 K for guessing their median. In 11 temperatures of decomposition, many only bounds and none on Cu or Ni, it was off by 264 K (51%; +264 K), or 135 K (26%; +84 K) with graphite, against 66 K. Those figures count as 650 °C the 2 that didn't grow below that, and the 7 that didn't decompose (1 with graphite)."], "members": [{"member": "Mo(110)", "note": "With shared crowding, 0 K. The precursor's own deposition leaves 0 K of rev-vdW-DF2's window if its carbon can also become graphite with no barrier. At 400 °C rev-vdW-DF2 favours solid C after MoH2Cp2, by 1.32 eV an atom; and MoO2 after O3, by 1.65 eV an atom. The model keeps such atoms on top, for another dose to remove, so a real film may be less pure, or that solid. With O2 or O3 alone, all 12 checked published processes of Co, Cu, Ni and W gave oxides, which can't grow in these cycles, so the growth of metallic Mo is probably false. As the precursor lands, a ligand already lets go of much of its hold on the metal, so its binding includes that, and its first barriers aren't those of the whole molecule. Whether a search finds such a form is partly chance, and can make similar precursors' binding differ by over 2 eV. The precursor's carbon has no sink in the model's main runs, so any that stays shuts the face, and limits the growth by assumption. A lack of deposition by the precursor alone, or a window's upper end, is therefore no sign that it's stable. In the other limit, if its carbon can also become graphite with no barrier, which may be too easy, the precursor alone first goes on depositing at 75 °C in rev-vdW-DF2. Only bare C atoms and chains become graphite, so any other fragments can jam the face, and delay that by over 100 K. Near or below the simulated amounts of O*, DFT's layers rebuild the face or react, so their saturation is unsure, and a real face may go on reacting.", "rev-vdW-DF2": 50.0, "r²SCAN+rVV10": 0.0, "optB88-vdW": 25.0, "RPBE": 125.0}, {"member": "Mo(111)", "note": "With shared crowding, 0 K. The precursor's own deposition leaves 0 K of rev-vdW-DF2's window if its carbon can also become graphite with no barrier. At 350 °C rev-vdW-DF2 favours solid C after MoH2Cp2, by 0.59 eV an atom; and MoO2 after O3, by 1.56 eV an atom. The model keeps such atoms on top, for another dose to remove, so a real film may be less pure, or that solid. With O2 or O3 alone, all 12 checked published processes of Co, Cu, Ni and W gave oxides, which can't grow in these cycles, so the growth of metallic Mo is probably false. As the precursor lands, a ligand already lets go of much of its hold on the metal, so its binding includes that, and its first barriers aren't those of the whole molecule. Whether a search finds such a form is partly chance, and can make similar precursors' binding differ by over 2 eV. The precursor's carbon has no sink in the model's main runs, so any that stays shuts the face, and limits the growth by assumption. A lack of deposition by the precursor alone, or a window's upper end, is therefore no sign that it's stable. In the other limit, if its carbon can also become graphite with no barrier, which may be too easy, the precursor alone first goes on depositing at 125 °C in rev-vdW-DF2. Only bare C atoms and chains become graphite, so any other fragments can jam the face, and delay that by over 100 K. MoO3 leaves as fast as its vapour pressure in the model allows at 625 to 650 °C in rev-vdW-DF2; 350 to 375 °C in RPBE. That rate is an upper bound, and the pressure can be several powers of ten off, so any etching, onset or end of growth there is unsure. Up to 400 °C the film is etched as MoO3 in only some functionals (350 to 400 °C in RPBE), so that may be their error. At 350 °C that gas's vapour pressure is about 1e-16 Pa in rev-vdW-DF2, 1e-20 Pa in r²SCAN+rVV10, 1e-17 Pa in optB88-vdW and 1e-5 Pa in RPBE. Near or below the simulated amounts of O*, DFT's layers rebuild the face or react, so their saturation is unsure, and a real face may go on reacting.", "rev-vdW-DF2": 125.0, "r²SCAN+rVV10": 75.0, "optB88-vdW": 100.0, "RPBE": 0.0}, {"member": "Mo(321)", "note": "With shared crowding, 0 K. The precursor's own deposition leaves 0 K of rev-vdW-DF2's window if its carbon can also become graphite with no barrier. At 350 °C rev-vdW-DF2 favours solid C after MoH2Cp2, by 0.66 eV an atom; and MoO2 after O3, by 1.69 eV an atom. The model keeps such atoms on top, for another dose to remove, so a real film may be less pure, or that solid. With O2 or O3 alone, all 12 checked published processes of Co, Cu, Ni and W gave oxides, which can't grow in these cycles, so the growth of metallic Mo is probably false. In the model all sites are alike, and each fragment and top has the best place that was found, so on this face every site can act as the step's edge, and the terraces have no paths of their own. As the precursor lands, a ligand already lets go of much of its hold on the metal, so its binding includes that, and its first barriers aren't those of the whole molecule. Whether a search finds such a form is partly chance, and can make similar precursors' binding differ by over 2 eV. The precursor's carbon has no sink in the model's main runs, so any that stays shuts the face, and limits the growth by assumption. A lack of deposition by the precursor alone, or a window's upper end, is therefore no sign that it's stable. In the other limit, if its carbon can also become graphite with no barrier, which may be too easy, the precursor alone first goes on depositing at 150 °C in rev-vdW-DF2. Only bare C atoms and chains become graphite, so any other fragments can jam the face, and delay that by over 100 K. MoO3 leaves as fast as its vapour pressure in the model allows at 300 to 375 °C in RPBE. That rate is an upper bound, and the pressure can be several powers of ten off, so any etching, onset or end of growth there is unsure. At 100 °C in rev-vdW-DF2 the cycles don't settle, but swing, and their mean is given. Such swings need the model's uniform layer, and may not be real. Up to 400 °C the film is etched as MoO3 in only some functionals (350 to 400 °C in RPBE), so that may be their error. At 350 °C that gas's vapour pressure is about 1e-16 Pa in rev-vdW-DF2, 1e-20 Pa in r²SCAN+rVV10, 1e-17 Pa in optB88-vdW and 1e-5 Pa in RPBE. Near or below the simulated amounts of O*, DFT's layers rebuild the face or react, so their saturation is unsure, and a real face may go on reacting.", "rev-vdW-DF2": 125.0, "r²SCAN+rVV10": 75.0, "optB88-vdW": 125.0, "RPBE": 75.0}], "agreement": {"margin": 25.0, "all methods but RPBE": {"on_each_member's_sign": {"agree": 2, "disagree": 0, "too_close_to_tell": 1}, "on_each_pair's_order": {"agree": 2, "disagree": 0, "too_close_to_tell": 1}}, "all methods": {"on_each_member's_sign": {"agree": 1, "disagree": 0, "too_close_to_tell": 2}, "on_each_pair's_order": {"agree": 0, "disagree": 2, "too_close_to_tell": 1}}, "r²SCAN+rVV10 against rev-vdW-DF2": {"on_each_member's_sign": {"agree": 2, "disagree": 0, "too_close_to_tell": 1}, "on_each_pair's_order": {"agree": 2, "disagree": 0, "too_close_to_tell": 1}, "mean_difference": -50.0, "mean_absolute_difference_as_percent_of_the_mean_size": 50.0, "mean_absolute_difference_in_changes_between_members_as_percent_of_their_mean_size": 0.0}, "optB88-vdW against rev-vdW-DF2": {"on_each_member's_sign": {"agree": 2, "disagree": 0, "too_close_to_tell": 1}, "on_each_pair's_order": {"agree": 2, "disagree": 0, "too_close_to_tell": 1}, "mean_difference": -16.7, "mean_absolute_difference_as_percent_of_the_mean_size": 16.7, "mean_absolute_difference_in_changes_between_members_as_percent_of_their_mean_size": 33.3}, "RPBE against rev-vdW-DF2": {"on_each_member's_sign": {"agree": 2, "disagree": 0, "too_close_to_tell": 1}, "on_each_pair's_order": {"agree": 0, "disagree": 2, "too_close_to_tell": 1}, "mean_difference": -33.3, "mean_absolute_difference_as_percent_of_the_mean_size": 83.3, "mean_absolute_difference_in_changes_between_members_as_percent_of_their_mean_size": 266.7}}}]}